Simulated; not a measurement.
{"step": "NH* + O* → OH* + N*", "face": "tetragonal MoSi₂(110)", "method": "r²SCAN+rVV10 single points in two plane-wave PAW programs, our DFT code and VASP 6.6.1 (at 600 eV, mostly on its GW or hard potentials, with real-space projectors and from a rough start in RPBE), on a saddle and the minima on its two sides, as rev-vdW-DF2 made them from a learned potential's path. They share the slab of 84 atoms, the k-mesh and the smearing. Both values are without spin, so that they can be compared. rev-vdW-DF2 found no moment at the saddle, though r²SCAN may have a lower, magnetic state. The minima needn't be the lowest states of the reactants and products, and a star marks what is adsorbed. This tests the programs, and says nothing of the functional's own error.", "bonded": {"before": "N to 2 Mo and 2 Si; O to 1 Mo and 1 Si", "top": "N to 2 Mo and 2 Si; O to 1 Mo and 1 Si", "after": "N to 2 Mo and 2 Si; O to 1 Mo and 1 Si"}, "top_above_the_minimum_before_it_eV": {"our DFT code": 0.968, "VASP": 0.962, "difference": "0.006 eV, 0.6% of their mean size"}, "top_above_the_minimum_after_it_eV": {"our DFT code": 0.79, "VASP": 0.783, "difference": "0.007 eV, 0.9% of their mean size"}, "run_times": ["r²SCAN+rVV10 single point on a slab in our DFT code, with a search for lower electronic states, 3 runs (87 atoms): 139 to 150 s each on 16 vCPUs (AMD EPYC, Intel Xeon)."]}